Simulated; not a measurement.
{"reaction": "TiH3Br + BH3 → TiH4 + BH2Br", "what": "Exchange of ligands in the gas: Br on Ti changes places with H on the B of BH3.", "about": "One reaction of two uncharged molecules in the gas. The first is a precursor for atomic layer or chemical vapour deposition, a fragment of one or the product of its earlier exchanges, and the other a co-reactant, etchant, by-product or radical that it may meet. Such reactions run where doses overlap, and are only analogues of those on a surface. The reaction was listed by rule, so the same pair may react faster in another way, and its molecules may never have been made. Each is taken as a monomer, though some, such as BH3 and many of Al's, dimerise. Formulas show which atoms are joined, and no multiple bonds.", "method": {"program": "PySCF 2.15.1, in Gaussian basis sets with density fitting. Elements beyond Kr have scalar-relativistic core potentials, and lighter ones no relativity.", "search": "The learned potential OrbMol-v2 searched each molecule's shapes, conformers and spins. It sought the path from random guesses with the bonds half made, and by drawing the free molecules together, and followed each saddle down on both sides. Isomers of one complex are taken to interconvert freely.", "structures": "The lowest few forms of each molecule and the lowest path's saddles were relaxed in ωB97X-D3(BJ), in def2-TZVP with def2-SVP on C and H. So were that path's intermediates, and the reactants' complex and the deepest one where the potential binds them by over 34 kJ/mol, in one whole spin. That functional also gave the harmonic vibrations (by finite differences), the dipoles, the Mayer bond orders and the Hirshfeld charges, whose free atoms are spherical, spin-restricted Hartree–Fock ones.", "energies": "Single points on those structures in def2-TZVPD, with no counterpoise correction. ωB97M-V is the main method, and each molecule has the spin that is lowest in it. Open shells are unrestricted, and so is a singlet saddle, pair's complex or molecule with a partly filled d shell, where ωB97X-D3(BJ) finds that lower. Those states were tested for stability only in that functional, from which the others start. The d⁰ molecules of Cr, Ru and Os were tested too, unless a doubt says otherwise, but are taken as open shells only where all four functionals prefer that by 8 kJ/mol or more, since exact exchange favours it. Other singlet molecules are restricted and untested. r²SCAN has no exact exchange, and usually puts barriers too low. Spin–orbit coupling is left out, but for the levels of free O, OH and halogen atoms, which are from separate first-order PBE0 runs in our DFT code.", "CCSD(T)": "On restricted Hartree–Fock orbitals with a frozen core, in def2-TZVPP, plus MP2's change on going to def2-QZVPP. It isn't extrapolated to a complete basis. Transition metals' outer s and p shells, and the d shells of Ga to Br and In to I, are correlated in these valence bases with no counterpoise correction, which overbinds their saddles and complexes (by up to 26 kJ/mol, or 39%, in a few tests in MP2).", "thermal_terms": "Ideal gases at 1 bar, of rigid rotors with unscaled harmonic vibrations, each in one conformer. The entropy of modes under about 100 cm⁻¹ is damped by Grimme's formula. All the methods share these terms.", "rates": "Transition-state theory from the free reactants over each saddle, with Eckart's tunnelling. That is in series with their meeting, as hard spheres 5 Å across, and with the products' parting, by detailed balance with such a meeting (or for a single product, with its falling apart at kT/h). They're forward rates, in the limit of high pressure, with any complex in a steady state. An error of 10 kJ/mol changes one eightfold at 300 °C. The shared entropies' error can be tenfold too, and isn't in the spread."}, "known_errors": ["Against measurements on small molecules, ωB97M-V missed three of our five marks. Its reaction enthalpies are off by 7 kJ/mol on average (8%) in 27 cases with no transition metal, which passed, and by 20 (24%) in 14 with one, which missed. Its 16 rates of abstraction are off threefold on average, which passed. Its 12 other rates are off twentyfold, and their changes between like cases by 106%, which missed. The worst are its only two of transition metals: Ti(NMe2)4 with NH3 is ten million times too slow, for no known reason, and Fe(CO)4 with H2, which changes spin, 20,000 times too fast. Its 20 activation energies are off by 7 kJ/mol (42%), which missed. In that order CCSD(T), which lacks that Ti case, is off by 6%, 16%, elevenfold, eightfold and 21%. Four more cases have no calculated rate. Nearly all the rates are of silanes and germanes, and none is of Mo, W, Ru, Rh or Ir, nor of an exchange between centres, a silylation, an addition to an oxo or a transfer of O.", "In 47 random cases with a rate, most of them small, a separate search from other random starts gave one over ten times higher in 1 (2%), by 300,000 times, and over ten times lower in 2.", "DFT refines only the potential's lowest saddle for a stage, unless that fails. "], "molecules": {"TiH3Br": {"spin": "singlet", "reacting_bonds": ["Ti–Br 2.31 Å, order 1.13"], "dipole_D": 0.68, "symmetry_number": 3}, "BH3": {"spin": "singlet", "reacting_bonds": ["B–H 1.20 Å, order 0.98"], "charges_e": ["B +0.18"], "dipole_D": 0.0, "symmetry_number": 6}, "TiH4": {"spin": "singlet", "reacting_bonds": ["Ti–H 1.69 Å, order 0.97"], "dipole_D": 0.0, "symmetry_number": 12}, "BH2Br": {"spin": "singlet", "reacting_bonds": ["B–Br 1.89 Å, order 1.34"], "charges_e": ["B +0.15"], "dipole_D": 0.66, "symmetry_number": 2}}, "reaction_enthalpy_at_298_K_kJ_mol": {"ωB97M-V": 117.6, "PW6B95-D3(BJ)": 122.7, "PBE0-D3(BJ)": 120.8, "r²SCAN-D4": 128.2, "CCSD(T)": 132.3, "range": "14.7 kJ/mol, 12% of their mean size", "signs": "agree"}, "of_which_zero_point_kJ_mol": -4.0, "reaction_entropy_at_298_K_J_mol_K": -1.7, "ωB97M-V_reaction_free_energy_at_1_bar_kJ_mol": {"100 °C": 118.3, "200 °C": 118.5, "300 °C": 118.8, "400 °C": 119.0}, "paths": [{"whole_spin": "singlet", "tries": 64, "path": "The lowest found. A lower one may exist.", "stages": [{"no_barrier": "On the potential the free reactants can fall together into the products' complex with no barrier. ωB97X-D3(BJ) single points at 23 places on that approach, from +1 to -104 kJ/mol over those molecules in their lowest spins, show none over 4 kJ/mol, though one between two of them wouldn't show, and that functional and basis tend to bind more than ωB97M-V does."}], "lowest_complexes_found": [{"what": "the reactants' complex", "enthalpy_over_the_free_reactants_at_298_K_kJ_mol": {"ωB97M-V": -234.3, "PW6B95-D3(BJ)": -253.2, "PBE0-D3(BJ)": -261.6, "r²SCAN-D4": -259.9, "range": "27.3 kJ/mol, 11% of their mean size", "signs": "agree"}, "entropy_at_298_K_J_mol_K": -144.7, "parting": ["Ti–Br 2.33 Å, order 1.14", "B–H 1.27 Å, order 0.67"], "forming": ["Ti–H 1.91 Å, order 0.30", "B–Br 3.96 Å, order 0.00"], "other_bonds_between_the_two": ["Ti–B 2.10 Å, order 0.64", "Ti–H 1.93 Å, order 0.29", "H–B 1.27 Å, order 0.67"], "charge_on_the_first_reactants_atoms_e": 0.09}]}], "rates": {"no_saddle": "The methods enter only by the reaction's free energy, so their agreement says nothing of the rate's error.", "°C": [100, 200, 300, 400], "log10_rate_constant_cm3_per_molecule_and_s": {"ωB97M-V": [-26.0, -22.5, -20.1, -18.5], "PW6B95-D3(BJ)": [-26.7, -23.0, -20.6, -18.9], "PBE0-D3(BJ)": [-26.4, -22.8, -20.4, -18.8], "r²SCAN-D4": [-27.5, -23.6, -21.1, -19.3], "CCSD(T)": [-28.0, -24.1, -21.5, -19.7], "range": [2.0, 1.6, 1.4, 1.2]}, "ωB97M-V_log10_chance_per_collision": [-16.8, -13.3, -11.0, -9.4], "ωB97M-V_limited_at_300_°C_by": "the products' parting, so this is only a ceiling, and the need to line up can make the real rate far lower"}, "doubts": ["Some of these results are doubtful; see the notes after them."], "notes_on_the_results": {"doubts": ["At 100 °C and 1 bar a complex's free energy in ωB97M-V is 180 kJ/mol under both the free reactants' and the products'. So once collisions have cooled it the pair can be held there, and the products may come far more slowly than this rate, which counts only free reactants."]}, "run_times": ["search over shapes, conformers and spins, with the learned potential OrbMol-v2, 4 runs (4 to 5 atoms): 12 to 17 s each on 4 vCPUs (AMD EPYC).", "ωB97X-D3(BJ) relaxations and vibrations, and single points in four functionals, in PySCF, 4 runs (4 to 5 atoms): 14 to 59 s each on 4 vCPUs (AMD EPYC).", "search for a reaction's path, with the learned potential OrbMol-v2 (9 atoms): 151 s on 16 vCPUs (AMD EPYC).", "ωB97X-D3(BJ) single points along a path, in PySCF (9 atoms): 162 s on 8 vCPUs (AMD EPYC).", "ωB97X-D3(BJ) relaxation of a complex, its vibrations, and single points in four functionals, in PySCF (9 atoms): 244 s on 8 vCPUs (Intel Xeon).", "CCSD(T) in a triple-zeta basis, and MP2 in that and a quadruple-zeta one, in PySCF, 4 runs (4 to 5 atoms): 5 to 130 s each on 4 vCPUs (AMD EPYC)."]}